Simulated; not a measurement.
{"formula": "PtIn4Ga", "space_group": "I4_1/amd", "property": "plasma frequency and Fermi velocity", "method": {"name": "r²SCAN", "program": "The DFT code and BoltzTraP2 26.3.1", "known_error": "In our tests on 28 metals, its plasma frequencies missed the measured ones by 13% in the median and were mostly too high, most of all in the magnets Fe and FeSn, at 1.7 and 2.6 times the measured."}, "notes": ["BoltzTraP2 interpolated the bands from 1221 irreducible k-points. The sums over the Fermi surface are at 300 K, without spin–orbit coupling. The plasma frequency is Drude's, unscreened. All electrons are taken to have one mean free path λ, which isn't calculated. Correlations that make electrons heavier are left out."], "structure": {"origin_choice": 2, "cell": {"a": 6.511, "c": 13.039}, "sites": [["Pt", "4a", 0, 0.75, 0.125], ["In", "16f", 0.2407, 0, 0], ["Ga", "4b", 0, 0.25, 0.375]], "relaxed_in": "r²SCAN", "starting_structure": "a guess, made by putting other elements into another crystal's structure, and relaxing or resizing it with learned potentials"}, "values": {"plasma_frequency_eV": 6.02, "rms_fermi_velocity_1e5_m_per_s": 10.1, "resistivity_times_mean_free_path_1e-16_ohm_m2": 14.6}, "ground_state": {"method": "r²SCAN", "program": "dft", "energy_above_hull_meV_per_atom": 5, "magnetic_order": "none"}, "notes_on_the_results": {"notes": ["On their own k-mesh, these sums have 0.31 states per eV and atom at the Fermi level.", "The resistivity times λ is 14.6 × 10⁻¹⁶ Ω m² in the ab plane and 14.5 along c, with a harmonic mean of 14.6."]}, "run_times": {"this_property": ["r²SCAN single point with band energies (12 atoms, 200 k-points, bands at 30 k-points): 22 s on 4 vCPUs (AMD EPYC).", "r²SCAN single point with band energies, 8 runs (12 atoms, 200 k-points): from 15 s (bands at 84 k-points) to 52 s (bands at 1,221 k-points) on 16 vCPUs (AMD EPYC), summing to 4.0 min.", "BoltzTraP2, band interpolation and Boltzmann transport, 5 runs (12 atoms): from 12 s (8 bands, 30 irreducible k-points) to 24 s (10 bands, 1,221 irreducible k-points) on 4 vCPUs (AMD EPYC), summing to 96 s.", "Together these used 72 vCPU-minutes."]}}